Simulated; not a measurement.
{"formula": "K2SnS4", "space_group": "C2/m", "property": "band gap", "method": {"name": "HSE06, without phonons or spin–orbit coupling, but for the values that name the coupling", "program": "dft", "known_error": "In our tests on 150 semiconductors to which it gave 1 to 4 eV, HSE06 missed the measured gap by 0.3 eV on average, and was up to about 1 eV too narrow in ionic ones."}, "notes": ["HSE06's band edges were sought on its k-mesh, at points where the ground state's bands lie at or near their edges, and where its own levels pointed to a narrower gap. So a place that symmetry doesn't fix is usually taken from those bands, and is only rough.", "The change that spin–orbit coupling makes to the gap is from HSE06 made self-consistent with it.", "Coordinates of k are in the reciprocal axes of the conventional cell."], "values": {"band_gap_eV": 2.75, "gap_type": "indirect", "valence_top_at": "zone-boundary point k = (1, 0, 0)", "conduction_bottom_at": "Γ", "least_direct_gap_eV": 2.85, "least_direct_gap_at": "near k = (0.33, 0, 0)", "band_gap_with_spin_orbit_eV": 2.75, "least_direct_gap_with_spin_orbit_eV": 2.85}, "structure": {"cell": {"a": 14.456, "b": 7.167, "c": 9.325, "beta": 123.24}, "sites": [["K", "4i", 0.0843, 0, 0.3473], ["K", "4i", 0.3485, 0, 0.206], ["Sn", "4i", 0.3307, 0, 0.7738], ["S", "4i", 0.1615, 0, 0.7487], ["S", "4i", 0.369, 0, 0.5626], ["S", "8j", 0.08, 0.2362, 0.0259]], "relaxed_in": "r²SCAN+rVV10", "starting_structure": "a guess, made by putting other elements into a known structure and scaling its cell"}, "ground_state": {"method": "r²SCAN+rVV10", "program": "dft", "energy_above_hull_meV_per_atom": 53, "band_gap_eV": 2.1, "band_gap_with_spin_orbit_eV": 2.1, "magnetic_order": "none"}, "run_times": {"this_property": ["HSE06 single point with band energies, 2 runs (14 atoms): 7 s (12 k-points, bands at 3 k-points) and 12 s (30 k-points, bands at 6 k-points) on 16 vCPUs (AMD EPYC).", "HSE06+SOC single point with band energies (14 atoms, 12 k-points, bands at 3 k-points): 44 s on 16 vCPUs (AMD EPYC).", "Together these used 17 vCPU-minutes."]}}